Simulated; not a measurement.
{"material": "P2₁2₁2₁ Rb₂S₅(001) on P-3m1 La₂O₃(0001)", "family": "junctions of semiconductors and insulators", "design": {"substrate": "La2O3", "film": "Rb2S5", "fit": 1}, "method": "One abrupt interface between two stoichiometric slabs in vacuum, at 0 K, with the film strained to the substrate. Indices are on the axes of each space group's standard setting. Each crystal was relaxed beforehand in r²SCAN+rVV10 in VASP. The learned potential PET-MAD ranked its faces and endings, and with D3 chose the arrangement, and but for magnetic metals and some other magnets set the film's thinning and inner displacements and each slab's far face, which DFT holds as they are. r²SCAN+rVV10 in our DFT code (PAW, 480 eV, dipole correction) relaxed up to 6 Å on each side of the interface, and the same atoms of each slab alone, for up to three pairs of endings. The values are those of the pair with the highest work of separation less the cost of its two cuts, which is the potential's less what the bare slabs gain in DFT. Band edges are those of the unstrained bulk crystals in HSE06, plus any spin–orbit shift from r²SCAN in VASP, lined up by the atoms' potentials in each slab's middle, and followed to the interface along any field there.", "check_against_measurements": {"summary": "The valence offsets were compared with published measurements on 103 pairs, whatever face was measured, and the conduction offsets on 40, many of them derived from measured gaps. They were 0.91 and 0.93 eV off (root mean square). Half of the valence offsets were within 0.38 eV, but 19 missed by over 1 eV, and the worst by 3.9 eV. Sorted afterwards, those with a face that is said to be made neutral by a partly filled plane, or with a warning of a field, did no better than predicting no change, and those with a gap of over 6 eV were about 1.2 eV off. The work and the dipole are unchecked. About a fifth of the library was added after this comparison: most of its magnets, ordered alloys and semimetals, every crystal of over 24 atoms, and those with Pr, Nd or a noble gas.", "properties": {"valence offset": {"bar": "missed, with a mean error in a change of 0.92 eV, against a bar of 0.35 and 1.76 for predicting no change", "least_change_taken_as_resolved": "0.95 eV"}, "conduction offset": {"bar": "missed, with a mean error in a change of 0.70 eV, against a bar of 0.35 and 1.42 for predicting no change", "least_change_taken_as_resolved": "0.95 eV"}}}, "warnings": ["Only those faces of Rb₂S₅ that have small cells were tried, so it may have one of lower energy.", "Nothing tests how far the two crystals would react in time, or whether this interface could be grown. Other faces, endings or oxygen contents can give very different values."], "substrate": {"formula": "La2O3", "space_group": "P-3m1", "lattice_lengths_A": [3.924, 3.924, 6.077], "face": "(0001)", "cells_in_the_ending": 1, "outer_planes_before_relaxing": "O, La at 0.7 Å, O at 2.1 Å", "on_the_relaxed_bare_face": "each element's outermost atom lies at a depth of 0.0 Å for O and 0.6 Å for La", "hse06_gap_eV": 5.27, "r2scan_rvv10_gap_without_spin_orbit_coupling_eV": 4.18, "spin_orbit_coupling_included": true, "bare_ionisation_energy_eV": 6.37, "bare_electron_affinity_eV": 1.09}, "film": {"formula": "Rb2S5", "space_group": "P2_12_12_1", "lattice_lengths_A": [6.56, 6.819, 17.492], "face": "(001)", "cells_in_the_ending": 1, "outer_planes_before_relaxing": "S, RbS₂ at 0.7 Å, S at 1.2 Å, RbS at 3.1 Å", "on_the_relaxed_bare_face": "each element's outermost atom lies at a depth of 0.0 Å for S and 0.5 Å for Rb", "note": "The lattice lengths are the unstrained crystal's, and the bare levels the strained film's.", "hse06_gap_eV": 2.76, "r2scan_rvv10_gap_without_spin_orbit_coupling_eV": 1.99, "spin_orbit_coupling_included": true, "bare_ionisation_energy_eV": 5.15, "bare_electron_affinity_eV": 2.39}, "fit": "3 cells of Rb₂S₅(001) on 10 of La₂O₃(0001), with [010] along [1-100], in 133.4 Å² and 276 atoms; the film is strained by −0.3% and −0.3% in the plane and +0.3% along its normal", "values": {"valence_offset_eV": 0.63, "conduction_offset_eV": -1.88, "work_of_separation_J_per_m2": 0.4, "shortest_distance_across_A": 2.76, "interface_dipole_eV": -0.59, "alignment": "straddling (type I), with the lower conduction edge in Rb₂S₅ and the higher valence edge in Rb₂S₅"}, "standard_errors": {}, "definitions": {"valence_offset_eV": "The film's valence edge less the substrate's.", "conduction_offset_eV": "The film's conduction edge less the substrate's.", "work_of_separation_J_per_m2": "The energy to part the interface into two relaxed slabs, with the film still strained.", "shortest_distance_across_A": "The shortest distance between an atom of the substrate and one of the film.", "interface_dipole_eV": "How far joining raises the film's levels against the substrate's, from where a common vacuum level puts them."}, "search": ["the learned potential PET-MAD, with D3's dispersion, relaxed 32 placings, and has a work of separation of 0.55 J/m² for this one", "La₂O₃ ends, before relaxing and in one cell of its face, in O, La at 0.7 Å, O at 2.1 Å", "Rb₂S₅ ends, before relaxing and in one cell of its face, in S, RbS₂ at 0.7 Å, S at 1.2 Å, RbS at 3.1 Å", "Rb₂S₅ is chiral, and the search may have laid it in either hand"], "other_endings": [], "bonding": "shortest distance across 2.76 Å (Rb–O, the film's atom first); contacts within 1.17 times their covalent radii and 0.7 Å of both atoms' shortest: Rb–O 3.0 per nm² at 2.76–3.31 Å, S–La 4.5 per nm² at 3.20–3.50 Å, Rb–La 0.7 per nm² at 3.70 Å", "structure": {"cell_A": [[0.0, 6.797, 0.0], [-19.621, 0.0, 0.0], [0.0, 0.0, 57.6]], "symbols": "O La O La O O La O La O O La O La O O La O La O O La O La O O La O La O O La O La O O La O La O O La O La O O La O La O O La O La O O La O La O O La O La O O La O La O O La O La O O La O La O O La O La O O La O La O O La O La O O La O La O O La O La O O La O La O O La O La O O La O La O O La O La O O La O La O O La O La O O La O La O O La O La O O La O La O S Rb S S S S Rb Rb S S S S Rb S S Rb S S S S Rb Rb S S S S Rb S S Rb S S S S Rb Rb S S S S Rb S S Rb S S S S Rb Rb S S S S Rb S S Rb S S S S Rb Rb S S S S Rb S S Rb S S S S Rb Rb S S S S Rb S S Rb S S S S Rb Rb S S S S Rb S S Rb S S S S Rb Rb S S S S Rb S S Rb S S S S Rb Rb S S S S Rb S", "substrate_atoms": 150, "positions_from_the_learned_potential_A": [[-15.7, 2.26, 7.27], [-13.74, 1.13, 7.89], [-15.69, 0.01, 9.43], [-15.7, 2.26, 10.92], [-13.73, 1.13, 11.6], [-15.7, 2.27, 13.36], [-13.73, 1.13, 14.02], [-15.7, 6.8, 15.51], [-15.7, 2.27, 17.0], [-13.73, 1.13, 17.66], [-15.68, 2.33, 19.38], [-13.74, 1.18, 20.11], [-15.68, 0.47, 21.67], [-15.7, 2.28, 23.17], [-13.76, 1.17, 24.01], [-17.66, 5.66, 7.27], [-15.7, 4.53, 7.89], [-17.66, 3.4, 9.43], [-17.66, 5.66, 10.92], [-15.69, 4.53, 11.6], [-17.66, 5.66, 13.36], [-15.7, 4.53, 14.02], [-17.66, 3.4, 15.51], [-17.66, 5.66, 17.0], [-15.7, 4.53, 17.66], [-17.64, 5.64, 19.55], [-15.7, 4.49, 20.19], [-17.87, 3.19, 21.47], [-17.71, 5.87, 23.01], [-15.71, 4.63, 22.8], [-11.77, 2.26, 7.27], [-9.81, 1.13, 7.89], [-11.77, 0.01, 9.43], [-11.78, 2.26, 10.92], [-9.81, 1.13, 11.6], [-11.77, 2.27, 13.36], [-9.81, 1.13, 14.02], [-11.77, 0.0, 15.51], [-11.77, 2.27, 17.0], [-9.81, 1.13, 17.66], [-11.77, 2.24, 19.33], [-9.8, 1.16, 20.1], [-11.72, 0.15, 21.78], [-11.74, 2.32, 23.15], [-9.69, 1.18, 23.99], [-13.74, 5.66, 7.27], [-11.78, 4.53, 7.89], [-13.73, 3.4, 9.43], [-13.74, 5.66, 10.92], [-11.77, 4.53, 11.6], [-13.73, 5.66, 13.36], [-11.77, 4.53, 14.02], [-13.73, 3.4, 15.51], [-13.73, 5.66, 17.0], [-11.77, 4.53, 17.66], [-13.75, 5.63, 19.56], [-11.77, 4.42, 20.14], [-13.5, 3.16, 21.55], [-13.7, 5.82, 23.15], [-11.8, 4.66, 23.64], [-7.85, 2.26, 7.27], [-5.89, 1.13, 7.89], [-7.85, 0.01, 9.43], [-7.85, 2.26, 10.92], [-5.88, 1.13, 11.6], [-7.85, 2.27, 13.36], [-5.89, 1.13, 14.02], [-7.85, 6.8, 15.51], [-7.85, 2.27, 17.0], [-5.89, 1.13, 17.66], [-7.87, 2.34, 19.37], [-5.89, 1.19, 20.09], [-7.78, 0.5, 21.64], [-7.85, 2.35, 23.09], [-5.97, 1.18, 24.04], [-9.81, 5.66, 7.27], [-7.85, 4.53, 7.89], [-9.81, 3.4, 9.43], [-9.81, 5.66, 10.92], [-7.85, 4.53, 11.6], [-9.81, 5.66, 13.36], [-7.85, 4.53, 14.02], [-9.81, 3.4, 15.51], [-9.81, 5.66, 17.0], [-7.85, 4.53, 17.66], [-9.8, 5.63, 19.54], [-7.84, 4.5, 20.17], [-10.03, 3.13, 21.57], [-9.88, 5.87, 23.19], [-7.86, 4.71, 22.73], [-3.93, 2.26, 7.27], [-1.96, 1.13, 7.89], [-3.92, 0.01, 9.43], [-3.93, 2.26, 10.92], [-1.96, 1.13, 11.6], [-3.92, 2.27, 13.36], [-1.96, 1.13, 14.02], [-3.92, 6.8, 15.51], [-3.92, 2.27, 17.0], [-1.96, 1.13, 17.66], [-3.88, 2.3, 19.36], [-1.96, 1.15, 20.1], [-4.06, 0.3, 21.72], [-3.96, 2.3, 23.15], [-1.95, 1.2, 23.97], [-5.89, 5.66, 7.27], [-3.93, 4.53, 7.89], [-5.88, 3.4, 9.43], [-5.89, 5.66, 10.92], [-3.92, 4.53, 11.6], [-5.89, 5.66, 13.36], [-3.92, 4.53, 14.02], [-5.89, 3.4, 15.51], [-5.89, 5.66, 17.0], [-3.92, 4.53, 17.66], [-5.88, 5.62, 19.54], [-3.93, 4.45, 20.17], [-5.74, 3.14, 21.53], [-5.86, 5.91, 23.08], [-3.92, 4.65, 23.28], [-0.0, 2.26, 7.27], [-17.66, 1.13, 7.89], [-19.62, 0.01, 9.43], [-0.0, 2.26, 10.92], [-17.66, 1.13, 11.6], [-0.0, 2.27, 13.36], [-17.66, 1.13, 14.02], [0.0, 0.0, 15.51], [-0.0, 2.27, 17.0], [-17.66, 1.13, 17.66], [-0.03, 2.26, 19.34], [-17.66, 1.2, 20.09], [-0.02, 0.17, 21.67], [-0.01, 2.35, 23.06], [-17.7, 1.16, 23.85], [-1.96, 5.66, 7.27], [-0.0, 4.53, 7.89], [-1.96, 3.4, 9.43], [-1.96, 5.66, 10.92], [-19.62, 4.53, 11.6], [-1.96, 5.66, 13.36], [-0.0, 4.53, 14.02], [-1.96, 3.4, 15.51], [-1.96, 5.66, 17.0], [-0.0, 4.53, 17.66], [-1.99, 5.63, 19.5], [-0.02, 4.46, 20.12], [-1.86, 3.21, 21.53], [-1.91, 5.8, 23.25], [-19.55, 4.65, 23.53], [-14.2, 5.6, 50.33], [-10.93, 1.11, 49.79], [-11.03, 4.52, 49.76], [-13.02, 4.09, 49.56], [-14.21, 0.45, 49.02], [-8.77, 0.07, 47.34], [-8.86, 3.46, 47.18], [-12.13, 5.72, 46.67], [-12.01, 2.33, 46.47], [-10.93, 2.03, 44.75], [-9.77, 5.17, 44.27], [-14.35, 4.59, 44.18], [-14.16, 1.21, 44.05], [-11.01, 3.68, 43.49], [-11.76, 0.29, 41.55], [-8.6, 4.6, 41.0], [-8.43, 1.19, 40.87], [-13.01, 1.76, 40.76], [-11.83, 5.43, 40.29], [-10.72, 5.74, 38.6], [-10.63, 2.35, 38.39], [-13.9, 0.04, 37.88], [-14.01, 3.45, 37.68], [-8.56, 3.74, 35.97], [-9.73, 0.62, 35.51], [-11.69, 1.2, 35.4], [-11.87, 4.58, 35.27], [-8.48, 2.09, 34.72], [-14.28, 5.5, 32.77], [-10.89, 1.18, 32.22], [-11.07, 4.59, 32.09], [-13.04, 4.02, 32.0], [-14.2, 0.35, 31.51], [-8.72, 0.01, 29.77], [-8.81, 3.44, 29.62], [-12.05, 5.7, 29.1], [-11.99, 2.31, 29.12], [-10.89, 1.94, 27.42], [-9.81, 5.01, 26.37], [-14.42, 4.69, 26.05], [-14.1, 1.24, 26.75], [-11.2, 3.45, 26.07], [-1.12, 5.6, 50.33], [-17.47, 1.11, 49.79], [-17.57, 4.52, 49.76], [-19.56, 4.09, 49.56], [-1.13, 0.45, 49.02], [-15.31, 0.07, 47.34], [-15.4, 3.46, 47.18], [-18.67, 5.72, 46.67], [-18.55, 2.33, 46.47], [-17.47, 2.03, 44.75], [-16.31, 5.17, 44.27], [-1.27, 4.59, 44.18], [-1.08, 1.21, 44.05], [-17.55, 3.68, 43.49], [-18.3, 0.29, 41.55], [-15.14, 4.6, 41.0], [-14.97, 1.19, 40.87], [-19.55, 1.76, 40.76], [-18.37, 5.43, 40.29], [-17.27, 5.74, 38.6], [-17.17, 2.35, 38.39], [-0.82, 0.04, 37.88], [-0.93, 3.45, 37.68], [-15.1, 3.74, 35.97], [-16.27, 0.62, 35.51], [-18.23, 1.2, 35.4], [-18.41, 4.58, 35.27], [-15.02, 2.09, 34.72], [-1.2, 5.5, 32.77], [-17.43, 1.18, 32.22], [-17.61, 4.59, 32.09], [-19.58, 4.02, 32.0], [-1.12, 0.35, 31.51], [-15.27, 0.03, 29.76], [-15.39, 3.48, 29.65], [-18.6, 5.81, 29.09], [-18.54, 2.44, 28.91], [-17.39, 1.99, 27.28], [-16.42, 5.16, 26.24], [-1.6, 4.75, 26.12], [-1.18, 1.3, 26.67], [-17.54, 3.46, 25.81], [-7.66, 5.6, 50.33], [-4.39, 1.11, 49.79], [-4.49, 4.52, 49.76], [-6.48, 4.09, 49.56], [-7.67, 0.45, 49.02], [-2.23, 0.07, 47.34], [-2.32, 3.46, 47.18], [-5.59, 5.72, 46.67], [-5.47, 2.33, 46.47], [-4.39, 2.03, 44.75], [-3.23, 5.17, 44.27], [-7.81, 4.59, 44.18], [-7.62, 1.21, 44.05], [-4.47, 3.68, 43.49], [-5.22, 0.29, 41.55], [-2.06, 4.6, 41.0], [-1.89, 1.19, 40.87], [-6.47, 1.76, 40.76], [-5.29, 5.43, 40.29], [-4.18, 5.74, 38.6], [-4.09, 2.35, 38.39], [-7.36, 0.04, 37.88], [-7.47, 3.45, 37.68], [-2.02, 3.74, 35.97], [-3.19, 0.62, 35.51], [-5.15, 1.2, 35.4], [-5.33, 4.58, 35.27], [-1.94, 2.09, 34.72], [-7.74, 5.5, 32.77], [-4.35, 1.18, 32.22], [-4.53, 4.59, 32.09], [-6.5, 4.02, 32.0], [-7.66, 0.35, 31.51], [-2.18, 0.05, 29.76], [-2.36, 3.5, 29.62], [-5.58, 5.75, 29.18], [-5.55, 2.33, 29.07], [-4.47, 1.93, 27.38], [-3.56, 5.12, 26.56], [-7.87, 4.38, 26.11], [-7.64, 1.01, 26.57], [-4.71, 3.48, 26.0]], "relaxed_positions_A": [[-15.7, 2.26, 7.27], [-13.74, 1.13, 7.89], [-15.69, 0.01, 9.43], [-15.7, 2.26, 10.92], [-13.73, 1.13, 11.6], [-15.7, 2.27, 13.36], [-13.73, 1.13, 14.02], [-15.7, 6.8, 15.51], [-15.7, 2.27, 17.0], [-13.73, 1.13, 17.66], [-15.68, 2.31, 19.41], [-13.73, 1.15, 20.1], [-15.67, 0.25, 21.62], [-15.71, 2.25, 23.09], [-13.75, 1.15, 23.96], [-17.66, 5.66, 7.27], [-15.7, 4.53, 7.89], [-17.66, 3.4, 9.43], [-17.66, 5.66, 10.92], [-15.69, 4.53, 11.6], [-17.66, 5.66, 13.36], [-15.7, 4.53, 14.02], [-17.66, 3.4, 15.51], [-17.66, 5.66, 17.0], [-15.7, 4.53, 17.66], [-17.64, 5.65, 19.53], [-15.69, 4.5, 20.15], [-17.73, 3.25, 21.5], [-17.68, 5.76, 23.0], [-15.71, 4.57, 23.22], [-11.77, 2.26, 7.27], [-9.81, 1.13, 7.89], [-11.77, 0.01, 9.43], [-11.78, 2.26, 10.92], [-9.81, 1.13, 11.6], [-11.77, 2.27, 13.36], [-9.81, 1.13, 14.02], [-11.77, 0.0, 15.51], [-11.77, 2.27, 17.0], [-9.81, 1.13, 17.66], [-11.77, 2.26, 19.38], [-9.81, 1.16, 20.09], [-11.77, 0.13, 21.71], [-11.74, 2.27, 23.14], [-9.72, 1.13, 23.9], [-13.74, 5.66, 7.27], [-11.78, 4.53, 7.89], [-13.73, 3.4, 9.43], [-13.74, 5.66, 10.92], [-11.77, 4.53, 11.6], [-13.73, 5.66, 13.36], [-11.77, 4.53, 14.02], [-13.73, 3.4, 15.51], [-13.73, 5.66, 17.0], [-11.77, 4.53, 17.66], [-13.74, 5.63, 19.52], [-11.78, 4.46, 20.13], [-13.62, 3.23, 21.58], [-13.72, 5.74, 23.16], [-11.78, 4.6, 23.62], [-7.85, 2.26, 7.27], [-5.89, 1.13, 7.89], [-7.85, 0.01, 9.43], [-7.85, 2.26, 10.92], [-5.88, 1.13, 11.6], [-7.85, 2.27, 13.36], [-5.89, 1.13, 14.02], [-7.85, 6.8, 15.51], [-7.85, 2.27, 17.0], [-5.89, 1.13, 17.66], [-7.86, 2.32, 19.4], [-5.89, 1.17, 20.08], [-7.81, 0.27, 21.58], [-7.84, 2.3, 23.03], [-5.96, 1.13, 23.95], [-9.81, 5.66, 7.27], [-7.85, 4.53, 7.89], [-9.81, 3.4, 9.43], [-9.81, 5.66, 10.92], [-7.85, 4.53, 11.6], [-9.81, 5.66, 13.36], [-7.85, 4.53, 14.02], [-9.81, 3.4, 15.51], [-9.81, 5.66, 17.0], [-7.85, 4.53, 17.66], [-9.81, 5.64, 19.52], [-7.85, 4.52, 20.14], [-9.93, 3.22, 21.58], [-9.85, 5.78, 23.1], [-7.85, 4.64, 23.19], [-3.93, 2.26, 7.27], [-1.96, 1.13, 7.89], [-3.92, 0.01, 9.43], [-3.93, 2.26, 10.92], [-1.96, 1.13, 11.6], [-3.92, 2.27, 13.36], [-1.96, 1.13, 14.02], [-3.92, 6.8, 15.51], [-3.92, 2.27, 17.0], [-1.96, 1.13, 17.66], [-3.9, 2.29, 19.39], [-1.97, 1.14, 20.09], [-3.97, 0.21, 21.68], [-3.94, 2.25, 23.14], [-1.93, 1.15, 23.92], [-5.89, 5.66, 7.27], [-3.93, 4.53, 7.89], [-5.88, 3.4, 9.43], [-5.89, 5.66, 10.92], [-3.92, 4.53, 11.6], [-5.89, 5.66, 13.36], [-3.92, 4.53, 14.02], [-5.89, 3.4, 15.51], [-5.89, 5.66, 17.0], [-3.92, 4.53, 17.66], [-5.88, 5.63, 19.53], [-3.92, 4.47, 20.14], [-5.83, 3.21, 21.55], [-5.87, 5.8, 23.03], [-3.94, 4.59, 23.45], [-0.0, 2.26, 7.27], [-17.66, 1.13, 7.89], [-19.62, 0.01, 9.43], [-0.0, 2.26, 10.92], [-17.66, 1.13, 11.6], [0.0, 2.27, 13.36], [-17.66, 1.13, 14.02], [0.0, 0.0, 15.51], [0.0, 2.27, 17.0], [-17.66, 1.13, 17.66], [-0.02, 2.27, 19.4], [-17.65, 1.18, 20.08], [-0.03, 0.11, 21.62], [0.0, 2.29, 23.02], [-17.7, 1.13, 23.78], [-1.96, 5.66, 7.27], [-0.0, 4.53, 7.89], [-1.96, 3.4, 9.43], [-1.96, 5.66, 10.92], [-19.62, 4.53, 11.6], [-1.96, 5.66, 13.36], [0.0, 4.53, 14.02], [-1.96, 3.4, 15.51], [-1.96, 5.66, 17.0], [0.0, 4.53, 17.66], [-1.98, 5.64, 19.49], [-0.01, 4.5, 20.11], [-1.94, 3.27, 21.57], [-1.93, 5.71, 23.19], [-19.57, 4.57, 23.52], [-14.22, 5.62, 50.36], [-10.96, 1.12, 49.81], [-11.05, 4.53, 49.79], [-13.04, 4.1, 49.59], [-14.23, 0.46, 49.04], [-8.79, 0.08, 47.36], [-8.88, 3.47, 47.2], [-12.16, 5.73, 46.7], [-12.03, 2.34, 46.49], [-10.95, 2.04, 44.77], [-9.79, 5.18, 44.29], [-14.37, 4.6, 44.2], [-14.19, 1.22, 44.07], [-11.04, 3.69, 43.52], [-11.78, 0.3, 41.57], [-8.62, 4.61, 41.02], [-8.46, 1.2, 40.89], [-13.03, 1.77, 40.78], [-11.85, 5.44, 40.31], [-10.75, 5.75, 38.62], [-10.66, 2.36, 38.41], [-13.92, 0.05, 37.91], [-14.03, 3.46, 37.7], [-8.58, 3.76, 35.99], [-9.75, 0.63, 35.53], [-11.71, 1.21, 35.42], [-11.89, 4.59, 35.29], [-8.5, 2.1, 34.75], [-14.3, 5.52, 32.79], [-10.91, 1.19, 32.24], [-11.09, 4.6, 32.11], [-13.06, 4.03, 32.02], [-14.22, 0.36, 31.53], [-8.74, 0.01, 29.8], [-8.85, 3.41, 29.64], [-12.09, 5.7, 29.07], [-12.0, 2.33, 29.17], [-10.93, 1.91, 27.46], [-9.79, 4.98, 26.5], [-14.34, 4.69, 26.35], [-14.11, 1.27, 26.7], [-11.17, 3.42, 26.08], [-1.14, 5.62, 50.36], [-17.5, 1.12, 49.81], [-17.59, 4.53, 49.79], [-19.58, 4.1, 49.59], [-1.15, 0.46, 49.04], [-15.33, 0.08, 47.36], [-15.42, 3.47, 47.2], [-18.7, 5.73, 46.7], [-18.57, 2.34, 46.49], [-17.49, 2.04, 44.77], [-16.33, 5.18, 44.29], [-1.29, 4.6, 44.2], [-1.11, 1.22, 44.07], [-17.58, 3.69, 43.52], [-18.32, 0.3, 41.57], [-15.16, 4.61, 41.02], [-15.0, 1.2, 40.89], [-19.57, 1.77, 40.78], [-18.39, 5.44, 40.31], [-17.29, 5.75, 38.62], [-17.2, 2.36, 38.41], [-0.84, 0.05, 37.91], [-0.95, 3.46, 37.7], [-15.12, 3.76, 35.99], [-16.3, 0.63, 35.53], [-18.26, 1.21, 35.42], [-18.43, 4.59, 35.29], [-15.04, 2.1, 34.75], [-1.22, 5.52, 32.79], [-17.45, 1.19, 32.24], [-17.63, 4.6, 32.11], [-19.6, 4.03, 32.02], [-1.14, 0.36, 31.53], [-15.26, 0.04, 29.79], [-15.4, 3.48, 29.6], [-18.65, 5.8, 29.08], [-18.55, 2.45, 28.97], [-17.41, 1.9, 27.36], [-16.35, 5.06, 26.52], [-1.61, 4.75, 26.23], [-1.17, 1.31, 26.6], [-17.4, 3.4, 25.88], [-7.68, 5.62, 50.36], [-4.42, 1.12, 49.81], [-4.51, 4.53, 49.79], [-6.5, 4.1, 49.59], [-7.69, 0.46, 49.04], [-2.25, 0.08, 47.36], [-2.34, 3.47, 47.2], [-5.62, 5.73, 46.7], [-5.49, 2.34, 46.49], [-4.41, 2.04, 44.77], [-3.25, 5.18, 44.29], [-7.83, 4.6, 44.2], [-7.65, 1.22, 44.07], [-4.5, 3.69, 43.52], [-5.24, 0.3, 41.57], [-2.08, 4.61, 41.02], [-1.92, 1.2, 40.89], [-6.49, 1.77, 40.78], [-5.31, 5.44, 40.31], [-4.21, 5.75, 38.62], [-4.12, 2.36, 38.41], [-7.38, 0.05, 37.91], [-7.49, 3.46, 37.7], [-2.04, 3.76, 35.99], [-3.21, 0.63, 35.53], [-5.17, 1.21, 35.42], [-5.35, 4.59, 35.29], [-1.96, 2.1, 34.75], [-7.76, 5.52, 32.79], [-4.37, 1.19, 32.24], [-4.55, 4.6, 32.11], [-6.52, 4.03, 32.02], [-7.68, 0.36, 31.53], [-2.17, 0.03, 29.78], [-2.37, 3.47, 29.59], [-5.65, 5.71, 29.18], [-5.52, 2.3, 29.16], [-4.47, 1.82, 27.48], [-3.59, 4.99, 26.72], [-7.87, 4.29, 26.55], [-7.65, 0.95, 26.47], [-4.67, 3.35, 26.07]], "largest_force_eV_per_A": 0.076}, "run_times": ["structure search with the learned potential PET-MAD and D3 (276 atoms): 672 s on 16 vCPUs (AMD EPYC).", "r²SCAN+rVV10 potentials and edges of a bulk crystal in our DFT code, 2 runs (5 to 28 atoms): 6 to 16 s each on 16 vCPUs (AMD EPYC).", "HSE06 band edges of a bulk crystal in our DFT code (5 atoms): 7 s on 16 vCPUs (AMD EPYC).", "HSE06 band edges of a bulk crystal in our DFT code (28 atoms): 35 s on 60 vCPUs (Intel Xeon).", "r²SCAN+rVV10 relaxation of a slab in our DFT code (276 atoms): 3,758 s on 60 vCPUs (Intel Xeon).", "r²SCAN+rVV10 single point of a slab in our DFT code (276 atoms): 631 s on 60 vCPUs (Intel Xeon).", "r²SCAN+rVV10 relaxation of a slab in our DFT code, 2 runs (126 to 150 atoms): 110 to 377 s each on 16 vCPUs (AMD EPYC, Intel Xeon).", "r²SCAN+rVV10 single point of a slab in our DFT code, 2 runs (126 to 150 atoms): 121 to 129 s each on 16 vCPUs (Intel Xeon)."]}